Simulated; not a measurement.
{"formula": "InSnF7", "space_group": "P2_1/c", "property": "effective masses", "method": {"name": "r²SCAN without spin–orbit coupling or phonons, as the bare bands' conductivity masses, averaged over each edge's carriers at 300 K", "program": "The DFT code and BoltzTraP2 26.3.1", "known_error": "We have no test on bands as narrow as its holes', whose masses depend strongly on the functional, and whose real carriers often hop as small polarons, while in our tests the electrons' masses of 12 semiconductors were 8% off HSE06's."}, "notes": ["A carrier's mass is the harmonic mean over directions.", "The distance to the next band is the least at one k-point, among the states within 0.1 eV of the edge.", "A density-of-states mass gives the effective density of states at 300 K, and can lie under the conductivity mass where a band isn't parabolic.", "Values are capped at 50 mₑ. A heavier mass is only rough, and the interpolation's noise can make it far too light.", "The remaining notes are on the crystal's structure and ground state.", "The gap of a halide in r²SCAN is typically 25 to 35% too narrow, by our tests."], "structure": {"cell": {"a": 8.558, "b": 5.397, "c": 11.665, "beta": 117}, "sites": [["In", "4e", 0.1848, 0.2394, 0.2654], ["Sn", "4e", 0.2699, 0.738, 0.043], ["F", "4e", 0.0136, 0.7449, 0.9478], ["F", "4e", 0.0337, 0.5909, 0.7325], ["F", "4e", 0.26, 0.5368, 0.182], ["F", "4e", 0.2632, 0.0775, 0.4539], ["F", "4e", 0.2796, 0.0262, 0.1497], ["F", "4e", 0.2933, 0.5543, 0.4141], ["F", "4e", 0.4737, 0.2086, 0.3647]], "relaxed_in": "r²SCAN", "starting_structure": "a guess, made by putting other elements into another crystal's structure, and relaxing or resizing it with learned potentials"}, "values": {"electron_mass_mₑ": 0.43, "electron_masses_by_direction_mₑ": {"at 5° from the normal to the ab plane": 0.42, "at 5° from a": 0.43, "along b": 0.45}, "electron_density_of_states_mass_mₑ": 0.43, "effective_density_of_conduction_states_at_300_K_per_cm3": 7e+18, "conduction_bottom_at": "Γ", "distance_to_the_next_conduction_band_eV": 1.82, "hole_mass_mₑ": "over 50", "hole_masses_by_direction_mₑ": {"at 12° from c": "over 50", "along b": "over 50", "at 12° from the normal to the bc plane": "over 50"}, "hole_density_of_states_mass_mₑ": 33, "effective_density_of_valence_states_at_300_K_per_cm3": 4.7e+21, "valence_top_at": "Γ", "distance_to_the_next_valence_band_eV": 0.0}, "ground_state": {"method": "r²SCAN", "program": "dft", "energy_above_hull_meV_per_atom": 0, "magnetic_order": "none"}, "notes_on_the_results": {"notes": ["Holes, whose edge lies at Γ: 60 mₑ at 12° from c, 69 along b and 180 at 12° from the normal to the bc plane, with a harmonic mean of 82. Their density-of-states mass, with all bands and valleys, is 32.6 mₑ. At the edge's own wavevector, the next band lies 0.03 eV lower. Among the states within 0.1 eV of the edge, that vertical distance falls to zero.", "The interpolation failed our checks on a uniform k-mesh of 120 points, so these masses are from one of 288, with any finer points near the band edges."]}, "run_times": {"this_property": ["r²SCAN single point with band energies, 12 runs (36 atoms, 24 k-points): from 13 s (bands at 29 k-points) to 96 s (bands at 320 k-points) on 16 vCPUs (AMD EPYC), summing to 8.6 min.", "r²SCAN single point with band energies, 2 runs (36 atoms, 24 k-points, bands at 1 k-point): 17 to 19 s each on 4 vCPUs (AMD EPYC).", "BoltzTraP2, band interpolation and Boltzmann transport (36 atoms, 19 bands, 279 irreducible k-points): 21 s on 4 vCPUs (Intel Xeon).", "BoltzTraP2, band interpolation and Boltzmann transport (36 atoms, 19 bands, 830 irreducible k-points): 60 s on 32 vCPUs (AMD EPYC).", "Together these used 2.9 vCPU-hours."]}}